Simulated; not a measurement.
{"series": "Wet etching by F⁻, with 3 further water molecules: Si–SiH₃, with H or NH₂ on the centre", "what_changes": "the number of NH₂ groups on the centre", "about": "These values are gathered from the members' own records, and the series may have further members that aren't given here. A pair of members is compared in the methods that have both. The methods disagree on it if two put it in opposite orders, each by more than any stated margin, and it's otherwise too close to tell if one is within that margin. Signs are counted likewise. A percentage is null where the mean size is within the margin. Agreement between methods doesn't show that they're right.", "quantities": [{"quantity": "the free-energy barrier at 25 °C, in kJ/mol, as the largest rise from the separate reactants, their complex or an intermediate", "methods_and_checks": ["Each cluster is a free molecule, whose name gives the bond that breaks after a dash, or as atoms 1 and 2 of its SMILES, and one step's rate isn't a film's etch rate. The functionals' values are def2-TZVPD single points by PySCF 2.15.1, in SMD water unless another continuum is named, on B3LYP-D4's structures, which a learned potential proposed, and with B3LYP-D4's vibrations. Any CCSD(T) is Psi4 1.11's DLPNO, with MP2's correction to the basis limit and ωB97M-V's solvation. The separate reactants are the cluster alone, and the etchant with its waters, each at 1 mol/L but for water, which is pure. Every method's barrier is along the path whose top is the lowest found by ωB97M-V, though it may start from a minimum beside that path, and every method's highest free energy is on that same path, which needn't be the lowest by the other methods. These calculations missed their check against measurements. ωB97M-V's barriers are 13 kJ/mol (17%) off on average for molecules in water, and order 49 of 53 clearly different pairs rightly, but its differences are about as far off as the measured ones are large. Against films' etch rates it's 27 kJ/mol (30%) off for Si, Ge and their compounds, and 44 (54%) too low for metals' oxides. It orders only 24 of 35 clear pairs of films rightly, and wrongly makes nitride faster than silica in dilute HF, and Ge slower than Si in H₂O₂."], "members": [{"member": "SiH₃–SiH₃", "note": "Associative.", "ωB97M-V": 86.0, "PBE0-D3(BJ)": 96.1, "r²SCAN-D4": 93.9, "LC-ωPBE-D3(BJ)": 111.0, "CCSD(T)": 98.0, "ωB97M-V in C-PCM": 81.3}, {"member": "SiH₂(NH₂)–SiH₃", "note": "Associative.", "ωB97M-V": 66.8, "PBE0-D3(BJ)": 70.6, "r²SCAN-D4": 61.2, "LC-ωPBE-D3(BJ)": 74.3, "CCSD(T)": 78.3, "ωB97M-V in C-PCM": 62.3}, {"member": "SiH(NH₂)₂–SiH₃", "note": "Associative.", "ωB97M-V": 56.8, "PBE0-D3(BJ)": 58.8, "r²SCAN-D4": 50.7, "LC-ωPBE-D3(BJ)": 76.8, "CCSD(T)": 66.5, "ωB97M-V in C-PCM": 51.5}, {"member": "Si(NH₂)₃–SiH₃", "note": "Associative.", "ωB97M-V": 59.6, "PBE0-D3(BJ)": 61.3, "r²SCAN-D4": 55.8, "LC-ωPBE-D3(BJ)": 76.7, "CCSD(T)": 66.4, "ωB97M-V in C-PCM": 62.0}], "agreement": {"margin": 4.0, "all methods": {"on_each_member's_sign": {"agree": 4, "disagree": 0}, "on_each_pair's_order": {"agree": 3, "disagree": 0, "too_close_to_tell": 3}}, "PBE0-D3(BJ) against ωB97M-V": {"on_each_member's_sign": {"agree": 4, "disagree": 0}, "on_each_pair's_order": {"agree": 5, "disagree": 0, "too_close_to_tell": 1}, "mean_difference": 4.4, "mean_absolute_difference_as_percent_of_the_mean_size": 6.5, "mean_absolute_difference_in_changes_between_members_as_percent_of_their_mean_size": 28.5}, "r²SCAN-D4 against ωB97M-V": {"on_each_member's_sign": {"agree": 4, "disagree": 0}, "on_each_pair's_order": {"agree": 5, "disagree": 0, "too_close_to_tell": 1}, "mean_difference": -1.9, "mean_absolute_difference_as_percent_of_the_mean_size": 8.7, "mean_absolute_difference_in_changes_between_members_as_percent_of_their_mean_size": 46.2}, "LC-ωPBE-D3(BJ) against ωB97M-V": {"on_each_member's_sign": {"agree": 4, "disagree": 0}, "on_each_pair's_order": {"agree": 3, "disagree": 0, "too_close_to_tell": 3}, "mean_difference": 17.4, "mean_absolute_difference_as_percent_of_the_mean_size": 25.9, "mean_absolute_difference_in_changes_between_members_as_percent_of_their_mean_size": 58.4}, "CCSD(T) against ωB97M-V": {"on_each_member's_sign": {"agree": 4, "disagree": 0}, "on_each_pair's_order": {"agree": 5, "disagree": 0, "too_close_to_tell": 1}, "mean_difference": 10.0, "mean_absolute_difference_as_percent_of_the_mean_size": 14.9, "mean_absolute_difference_in_changes_between_members_as_percent_of_their_mean_size": 18.4}, "ωB97M-V in C-PCM against ωB97M-V": {"on_each_member's_sign": {"agree": 4, "disagree": 0}, "on_each_pair's_order": {"agree": 4, "disagree": 0, "too_close_to_tell": 2}, "mean_difference": -3.03, "mean_absolute_difference_as_percent_of_the_mean_size": 6.3, "mean_absolute_difference_in_changes_between_members_as_percent_of_their_mean_size": 24.6}}}, {"quantity": "the path's highest free energy above the separate reactants at 25 °C, in kJ/mol", "methods_and_checks": ["Each cluster is a free molecule, whose name gives the bond that breaks after a dash, or as atoms 1 and 2 of its SMILES, and one step's rate isn't a film's etch rate. The functionals' values are def2-TZVPD single points by PySCF 2.15.1, in SMD water unless another continuum is named, on B3LYP-D4's structures, which a learned potential proposed, and with B3LYP-D4's vibrations. Any CCSD(T) is Psi4 1.11's DLPNO, with MP2's correction to the basis limit and ωB97M-V's solvation. The separate reactants are the cluster alone, and the etchant with its waters, each at 1 mol/L but for water, which is pure. Every method's barrier is along the path whose top is the lowest found by ωB97M-V, though it may start from a minimum beside that path, and every method's highest free energy is on that same path, which needn't be the lowest by the other methods. These calculations missed their check against measurements. ωB97M-V's barriers are 13 kJ/mol (17%) off on average for molecules in water, and order 49 of 53 clearly different pairs rightly, but its differences are about as far off as the measured ones are large. Against films' etch rates it's 27 kJ/mol (30%) off for Si, Ge and their compounds, and 44 (54%) too low for metals' oxides. It orders only 24 of 35 clear pairs of films rightly, and wrongly makes nitride faster than silica in dilute HF, and Ge slower than Si in H₂O₂."], "members": [{"member": "SiH₃–SiH₃", "ωB97M-V": 86.0, "PBE0-D3(BJ)": 96.1, "r²SCAN-D4": 93.9, "LC-ωPBE-D3(BJ)": 111.0, "CCSD(T)": 98.0, "ωB97M-V in C-PCM": 81.3}, {"member": "SiH₂(NH₂)–SiH₃", "ωB97M-V": 66.8, "PBE0-D3(BJ)": 70.6, "r²SCAN-D4": 61.2, "LC-ωPBE-D3(BJ)": 74.3, "CCSD(T)": 78.3, "ωB97M-V in C-PCM": 62.3}, {"member": "SiH(NH₂)₂–SiH₃", "ωB97M-V": 56.8, "PBE0-D3(BJ)": 58.8, "r²SCAN-D4": 50.7, "LC-ωPBE-D3(BJ)": 76.8, "CCSD(T)": 66.5, "ωB97M-V in C-PCM": 51.5}, {"member": "Si(NH₂)₃–SiH₃", "ωB97M-V": 59.6, "PBE0-D3(BJ)": 61.3, "r²SCAN-D4": 55.8, "LC-ωPBE-D3(BJ)": 76.7, "CCSD(T)": 66.4, "ωB97M-V in C-PCM": 62.0}], "agreement": {"margin": 4.0, "all methods": {"on_each_member's_sign": {"agree": 4, "disagree": 0}, "on_each_pair's_order": {"agree": 3, "disagree": 0, "too_close_to_tell": 3}}, "PBE0-D3(BJ) against ωB97M-V": {"on_each_member's_sign": {"agree": 4, "disagree": 0}, "on_each_pair's_order": {"agree": 5, "disagree": 0, "too_close_to_tell": 1}, "mean_difference": 4.4, "mean_absolute_difference_as_percent_of_the_mean_size": 6.5, "mean_absolute_difference_in_changes_between_members_as_percent_of_their_mean_size": 28.5}, "r²SCAN-D4 against ωB97M-V": {"on_each_member's_sign": {"agree": 4, "disagree": 0}, "on_each_pair's_order": {"agree": 5, "disagree": 0, "too_close_to_tell": 1}, "mean_difference": -1.9, "mean_absolute_difference_as_percent_of_the_mean_size": 8.7, "mean_absolute_difference_in_changes_between_members_as_percent_of_their_mean_size": 46.2}, "LC-ωPBE-D3(BJ) against ωB97M-V": {"on_each_member's_sign": {"agree": 4, "disagree": 0}, "on_each_pair's_order": {"agree": 3, "disagree": 0, "too_close_to_tell": 3}, "mean_difference": 17.4, "mean_absolute_difference_as_percent_of_the_mean_size": 25.9, "mean_absolute_difference_in_changes_between_members_as_percent_of_their_mean_size": 58.4}, "CCSD(T) against ωB97M-V": {"on_each_member's_sign": {"agree": 4, "disagree": 0}, "on_each_pair's_order": {"agree": 5, "disagree": 0, "too_close_to_tell": 1}, "mean_difference": 10.0, "mean_absolute_difference_as_percent_of_the_mean_size": 14.9, "mean_absolute_difference_in_changes_between_members_as_percent_of_their_mean_size": 18.4}, "ωB97M-V in C-PCM against ωB97M-V": {"on_each_member's_sign": {"agree": 4, "disagree": 0}, "on_each_pair's_order": {"agree": 4, "disagree": 0, "too_close_to_tell": 2}, "mean_difference": -3.03, "mean_absolute_difference_as_percent_of_the_mean_size": 6.3, "mean_absolute_difference_in_changes_between_members_as_percent_of_their_mean_size": 24.6}}}]}